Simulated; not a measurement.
{"formula": "TlRaIO6", "space_group": "P312", "property": "lattice thermal conductivity", "of": {"temperature_K": 300}, "method": {"name": "the phonons' Boltzmann equation with three-phonon, four-phonon and isotope scattering, and wave-like tunnelling between branches, on forces from r²SCAN", "program": "The DFT code, phono3py 4.13 and FourPhonon 1.3, with our own scripts for the force constants", "known_error": "In our test of r²SCAN near 300 K on 44 crystals that are bonded in three dimensions, it lay typically 13% above single crystals' measured values and 50% above polycrystals', and one in ten was off by a factor of 2."}, "notes": ["The crystal is taken as perfectly ordered, and any mixing of its elements on one kind of site, as in a solid solution, would usually lower the conductivity, and greatly if their masses differ widely.", "The conductivity is a mean over directions, for the perfect lattice as it is at 0 K, whether or not that survives to this temperature.", "The force constants were fitted to the forces in 158 randomly displaced supercells, with Born charges found by perturbation theory with r²SCAN.", "The strongest bonds set the cubic forces' share, which says little of a loosely held atom.", "The carriers' medians are weighted by the heat that each mode carries, and that of the free path needn't be the product of the other two. These medians follow whichever modes still carry the heat, so more scattering can raise them.", "Branches are counted from the lowest at each wavevector.", "The phonons' mesh has 1,089 wavevectors, and a listed mode's share of the heat is that of all its equivalent wavevectors together. The modes nearest Γ also stand for the longer waves that the mesh misses, so their shares, and those of the lowest frequencies, depend on the mesh.", "Tunnelling between branches is in the conductivity, and is left out of the shares of the heat and of the medians.", "Ra is taken as one isotope, and the defects that radioactive decay leaves in a real crystal, which lower its conductivity, are left out.", "Wavevectors q are in the reciprocal axes of the conventional cell.", "The vibrations are calculated without spin–orbit coupling, which can shift them with such heavy atoms.", "The remaining notes are on the crystal's structure and ground state.", "Nearly all the compounds of Ra from which the hull is built are copies of like elements' compounds, so a missing competing phase is likelier than usual.", "The gap in r²SCAN is typically 20 to 30% too narrow, by our tests."], "values": {"conductivity_W_per_m_K": 1.8, "conductivity_by_axis_W_per_m_K": {"a": 1.9, "b": 1.9, "c": 1.6}, "isotopically_pure_conductivity_W_per_m_K": 1.8, "conductivity_in_100_nm_grains_W_per_m_K": 1.4, "conductivity_by_axis_within_one_100_nm_grain_W_per_m_K": {"a": 1.6, "b": 1.6, "c": 1.2}, "frequency_below_which_heat_is_carried_in_100_nm_grains_cm-1": {"50%": 40, "90%": 186}, "percent_of_heat_by_the_lowest_three_branches_in_100_nm_grains": 74, "lattice_thermal_diffusivity_mm2_per_s": 0.99, "isochoric_heat_capacity_MJ_per_m3_K": 1.86, "heat_carriers": {"median_free_path_nm": 18, "median_speed_km_per_s": 1.9, "median_lifetime_ps": 9.3, "percent_of_heat_capacity_that_carries_half_the_heat": 1.3}, "frequency_below_which_heat_is_carried_cm-1": {"50%": 35, "90%": 140}, "percent_of_heat_by_frequency_cm-1": {"0 to 25": 24, "25 to 50": 49, "50 to 75": 10, "75 to 100": 3, "100 to 125": 3, "125 to 150": 2, "150 to 175": 0, "175 to 200": 3, "200 to 225": 1, "over 225": 5}, "percent_of_heat_by_branch": {"1": 26, "2": 31, "3": 22, "4": 2, "5": 1, "6": 1, "7 to 27": 16}, "modes_that_carry_the_most_heat": [{"branch": 2, "at": "q = (1/11, 0, 1/9)", "equivalent_wavevectors": 12, "frequency_cm-1": 19, "speed_km_per_s": 2.1, "lifetime_ps": 58, "percent_of_heat": 6.9}, {"branch": 3, "at": "q = (1/11, 0, 0)", "equivalent_wavevectors": 6, "frequency_cm-1": 29, "speed_km_per_s": 4.5, "lifetime_ps": 23, "percent_of_heat": 6.7}, {"branch": 3, "at": "q = (1/11, 0, 1/9)", "equivalent_wavevectors": 12, "frequency_cm-1": 35, "speed_km_per_s": 4.0, "lifetime_ps": 13, "percent_of_heat": 5.4}, {"branch": 1, "at": "q = (1/11, 0, 1/9)", "equivalent_wavevectors": 12, "frequency_cm-1": 17, "speed_km_per_s": 2.4, "lifetime_ps": 28, "percent_of_heat": 4.3}, {"branch": 2, "at": "q = (1/11, 0, 0)", "equivalent_wavevectors": 6, "frequency_cm-1": 15, "speed_km_per_s": 2.4, "lifetime_ps": 24, "percent_of_heat": 2.1}, {"branch": 1, "at": "q = (1/11, 0, 0)", "equivalent_wavevectors": 6, "frequency_cm-1": 9, "speed_km_per_s": 1.4, "lifetime_ps": 60, "percent_of_heat": 1.7}, {"branch": 3, "at": "q = (0, 0, 1/9)", "equivalent_wavevectors": 2, "frequency_cm-1": 22, "speed_km_per_s": 3.3, "lifetime_ps": 26, "percent_of_heat": 1.6}, {"branch": 3, "at": "q = (1/11, 0, 2/9)", "equivalent_wavevectors": 12, "frequency_cm-1": 48, "speed_km_per_s": 2.9, "lifetime_ps": 8.7, "percent_of_heat": 1.6}], "heat_capacity_weighted_anharmonic_linewidth_percent_of_frequency": 2.8, "cubic_forces_at_classical_thermal_displacements_percent_of_harmonic": 14, "four_phonon_percent_of_heat_carrying_phonons_scattering": 14, "tunnelling_percent_of_conductivity": 8}, "structure": {"cell": {"a": 5.593, "c": 5.794}, "sites": [["Tl", "1a", 0, 0, 0], ["Ra", "1d", "1/3", "2/3", 0.5], ["I", "1e", "2/3", "1/3", 0], ["O", "6l", 0.3819, 0.0691, 0.8091]], "relaxed_in": "r²SCAN", "starting_structure": "a guess, made by putting other elements into another crystal's structure, with its cell estimated from like compounds, by learned potentials and a fit to DFT's volumes"}, "ground_state": {"method": "r²SCAN", "program": "dft", "energy_above_hull_meV_per_atom": 0, "magnetic_order": "none"}, "notes_on_the_results": {"notes": ["The conductivity would be 17% higher without four-phonon scattering, and unchanged in the relaxation-time approximation.", "Our own correction for the longest sound waves, which phono3py's mesh samples poorly, gives 11% of the conductivity.", "The grains' walls are taken to scatter every phonon. The conductivity in grains includes 0.15 W/(m K) of tunnelling, which was calculated again with the walls' scattering added to the modes' widths. The values by axis within one grain include tunnelling.", "Tunnelling isn't calculated again for the mean values without four-phonon scattering and with one isotope of each element, but is held at 0.15 W/(m K).", "By the fitted force constants, the lowest optical mode at Γ is 61 cm⁻¹, moving the atoms mostly along c, with 37% of its kinetic energy on O, 34% on I and 22% on Tl; and the lowest mode of the waves that double the cell, at L, is 16 cm⁻¹, moving the atoms mostly perpendicular to c, with 47% of its kinetic energy on Ra, 27% on Tl and 16% on O. Under 40 cm⁻¹ the fit can be off by tens of cm⁻¹, and can hide a weak instability. A mode can be low because its atoms are heavy, so these shares needn't show which atom is held most loosely.", "A separate calculation of its harmonic spectrum, by frozen waves, found no imaginary mode at its own wavevectors."]}, "run_times": {"this_property": ["Drawing of randomly displaced supercells: 1 s on 4 vCPUs (Intel Xeon).", "r²SCAN single point, 36 runs (45 atoms): from 19 s to 85 s (both of those: 2×2×2 k-mesh) on 16 vCPUs (Intel Xeon), summing to 20 min.", "r²SCAN single point, 126 runs: from 32 s (27 atoms, 9 k-points) to 2.1 min (36 atoms, 12 k-points) on 4 vCPUs (Intel Xeon), summing to 2.3 h.", "r²SCAN DFPT permittivity and Born charges with their ground state (9 atoms, 5×5×5 k-mesh, 6×6×6 k-mesh for the field's response in a reduced basis, 8×8×8 k-mesh for the sum of the electric susceptibility): 2.0 min on 16 vCPUs (Intel Xeon).", "phono3py and FourPhonon, phonon Boltzmann transport with three-phonon scattering and randomly sampled four-phonon processes, after a fit of force constants to given forces (9 atoms, 1,089 three-phonon q-points): 5.4 min on 16 vCPUs (AMD EPYC).", "Together these used 17 vCPU-hours."]}}